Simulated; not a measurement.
{"material": "Fm-3m RbBr(100) on Fd-3m C(100)", "family": "junctions of semiconductors and insulators", "design": {"substrate": "C", "film": "RbBr", "fit": 1}, "method": "One abrupt interface between two stoichiometric slabs in vacuum, at 0 K, with the film strained to the substrate. Indices are on the axes of each space group's standard setting. Each crystal was relaxed beforehand in r²SCAN+rVV10 in VASP. The learned potential PET-MAD ranked its faces and endings, and with D3 chose the arrangement, and but for magnetic metals and some other magnets set the film's thinning and inner displacements and each slab's far face, which DFT holds as they are. r²SCAN+rVV10 in our DFT code (PAW, 480 eV, dipole correction) relaxed up to 6 Å on each side of the interface, and the same atoms of each slab alone, for up to three pairs of endings. The values are those of the pair with the highest work of separation less the cost of its two cuts, which is the potential's less what the bare slabs gain in DFT. Band edges are those of the unstrained bulk crystals in HSE06, plus any spin–orbit shift from r²SCAN in VASP, lined up by the atoms' potentials in each slab's middle, and followed to the interface along any field there.", "check_against_measurements": {"summary": "The valence offsets were compared with published measurements on 103 pairs, whatever face was measured, and the conduction offsets on 40, many of them derived from measured gaps. They were 0.91 and 0.93 eV off (root mean square). Half of the valence offsets were within 0.38 eV, but 19 missed by over 1 eV, and the worst by 3.9 eV. Sorted afterwards, those with a face that is said to be made neutral by a partly filled plane, or with a warning of a field, did no better than predicting no change, and those with a gap of over 6 eV were about 1.2 eV off. The work and the dipole are unchecked. About a fifth of the library was added after this comparison: most of its magnets, ordered alloys and semimetals, every crystal of over 24 atoms, and those with Pr, Nd or a noble gas.", "properties": {"valence offset": {"bar": "missed, with a mean error in a change of 0.92 eV, against a bar of 0.35 and 1.76 for predicting no change", "least_change_taken_as_resolved": "0.95 eV"}, "conduction offset": {"bar": "missed, with a mean error in a change of 0.70 eV, against a bar of 0.35 and 1.42 for predicting no change", "least_change_taken_as_resolved": "0.95 eV"}}}, "known_limit": "Our DFT code often warns that a k-mesh, which is shifted off Γ, lacks the crystal's symmetry. For 107 bulk crystals with that warning, the HSE06 gaps were within 0.1 eV of VASP's. Its effect on the slabs is untested.", "warnings": ["Nothing tests how far the two crystals would react in time, or whether this interface could be grown. Other faces, endings or oxygen contents can give very different values."], "caution": "Some of these results are doubtful; see the notes after them.", "substrate": {"formula": "C", "space_group": "Fd-3m", "lattice_lengths_A": [3.559, 3.559, 3.559], "face": "(100)", "cells_in_the_ending": 1, "outer_planes_before_relaxing": "C, C at 0.9 Å, C at 1.8 Å, C at 2.7 Å", "hse06_gap_eV": 5.3, "r2scan_rvv10_gap_without_spin_orbit_coupling_eV": 4.34, "spin_orbit_coupling_included": false, "bare_ionisation_energy_eV": 6.67, "bare_electron_affinity_eV": 1.37}, "film": {"formula": "RbBr", "space_group": "Fm-3m", "lattice_lengths_A": [6.857, 6.857, 6.857], "face": "(100)", "cells_in_the_ending": 1, "outer_planes_before_relaxing": "RbBr, RbBr at 3.4 Å", "on_the_relaxed_bare_face": "each element's outermost atom lies at a depth of 0.0 Å for Br and 0.0 Å for Rb", "note": "The lattice lengths are the unstrained crystal's, and the bare levels the strained film's.", "hse06_gap_eV": 5.36, "r2scan_rvv10_gap_without_spin_orbit_coupling_eV": 4.85, "spin_orbit_coupling_included": true, "bare_ionisation_energy_eV": 6.45, "bare_electron_affinity_eV": 1.09}, "fit": "1 cell of RbBr(100) on 4 of C(100), with [01-1] along [011], in 25.3 Å² and 84 atoms; the film is strained by +3.8% and +3.8% in the plane and −0.7% along its normal", "values": {"valence_offset_eV": -0.51, "conduction_offset_eV": -0.45, "work_of_separation_J_per_m2": 0.31, "shortest_distance_across_A": 3.42, "interface_dipole_eV": -0.73, "alignment": "staggered (type II), with the lower conduction edge in RbBr and the higher valence edge in C"}, "standard_errors": {}, "definitions": {"valence_offset_eV": "The film's valence edge less the substrate's.", "conduction_offset_eV": "The film's conduction edge less the substrate's.", "work_of_separation_J_per_m2": "The energy to part the interface into two relaxed slabs, with the film still strained.", "shortest_distance_across_A": "The shortest distance between an atom of the substrate and one of the film.", "interface_dipole_eV": "How far joining raises the film's levels against the substrate's, from where a common vacuum level puts them."}, "search": ["the learned potential PET-MAD, with D3's dispersion, relaxed 32 placings, and has a work of separation of 0.27 J/m² for this one", "C ends, before relaxing and in one cell of its face, in C, C at 0.9 Å, C at 1.8 Å, C at 2.7 Å", "RbBr ends, before relaxing and in one cell of its face, in RbBr, RbBr at 3.4 Å", "the far face of C, away from the interface, is capped with hydrogen, which the count of atoms includes"], "other_endings": [], "bonding": "shortest distance across 3.42 Å (Rb–C, the film's atom first); contacts within 1.17 times their covalent radii and 0.7 Å of both atoms' shortest: Rb–C 7.9 per nm² at 3.42–3.43 Å", "structure": {"cell_A": [[5.033, 0.0, 0.0], [0.0, 5.033, 0.0], [0.0, 0.0, 48.0]], "symbols": "C C C C C C C C C C C C C C C C H H C C C C C C C C C C C C C C C C H H C C C C C C C C C C C C C C C C H H C C C C C C C C C C C C C C C C H H Rb Br Rb Br Rb Br Rb Br Rb Br Rb Br", "substrate_atoms": 72, "positions_from_the_learned_potential_A": [[0.15, 1.26, 7.85], [5.03, 0.0, 8.69], [1.26, 0.0, 9.58], [1.26, 1.26, 10.47], [5.03, 1.26, 11.36], [0.0, 0.0, 12.24], [1.26, 0.0, 13.13], [1.26, 1.26, 14.02], [0.0, 1.26, 14.91], [0.0, 0.0, 15.8], [1.26, 0.0, 16.69], [1.27, 1.26, 17.58], [5.03, 1.26, 18.4], [5.03, 0.0, 19.23], [1.17, 5.03, 20.28], [0.69, 1.26, 20.95], [4.79, 1.26, 6.83], [1.15, 1.26, 7.6], [0.15, 3.78, 7.85], [5.03, 2.52, 8.69], [1.26, 2.52, 9.58], [1.26, 3.77, 10.47], [5.03, 3.77, 11.36], [0.0, 2.52, 12.24], [1.26, 2.52, 13.13], [1.26, 3.77, 14.02], [0.0, 3.77, 14.91], [0.0, 2.52, 15.8], [1.26, 2.52, 16.69], [1.27, 3.78, 17.58], [5.03, 3.78, 18.4], [5.03, 2.52, 19.23], [1.17, 2.52, 20.27], [0.69, 3.77, 20.95], [4.79, 3.78, 6.83], [1.15, 3.77, 7.6], [2.66, 1.26, 7.85], [2.51, 0.0, 8.69], [3.77, 0.0, 9.58], [3.78, 1.26, 10.47], [2.52, 1.26, 11.36], [2.52, 0.0, 12.24], [3.77, 0.0, 13.13], [3.77, 1.26, 14.02], [2.52, 1.26, 14.91], [2.52, 0.0, 15.8], [3.77, 0.0, 16.69], [3.76, 1.26, 17.58], [2.52, 1.26, 18.53], [2.51, 0.0, 19.47], [3.86, 5.03, 20.28], [4.34, 1.26, 20.94], [2.27, 1.26, 6.83], [3.67, 1.26, 7.6], [2.66, 3.78, 7.85], [2.51, 2.52, 8.69], [3.77, 2.52, 9.58], [3.78, 3.77, 10.47], [2.52, 3.77, 11.36], [2.52, 2.52, 12.24], [3.77, 2.52, 13.13], [3.77, 3.77, 14.02], [2.52, 3.77, 14.91], [2.52, 2.52, 15.8], [3.77, 2.52, 16.69], [3.76, 3.77, 17.58], [2.52, 3.77, 18.53], [2.52, 2.52, 19.47], [3.86, 2.52, 20.28], [4.34, 3.77, 20.94], [2.27, 3.78, 6.83], [3.67, 3.77, 7.6], [2.84, 4.97, 41.16], [0.32, 2.45, 41.17], [0.34, 2.46, 37.77], [2.84, 4.97, 37.77], [2.84, 4.97, 34.35], [0.33, 2.45, 34.35], [0.33, 2.45, 30.95], [2.84, 4.97, 30.95], [2.84, 4.98, 27.5], [0.32, 2.47, 27.55], [0.33, 2.48, 24.1], [2.82, 5.0, 24.16]], "relaxed_positions_A": [[0.15, 1.26, 7.85], [5.03, 0.0, 8.69], [1.26, 0.0, 9.58], [1.26, 1.26, 10.47], [5.03, 1.26, 11.36], [0.0, 0.0, 12.24], [1.26, 0.0, 13.13], [1.26, 1.26, 14.02], [0.0, 1.26, 14.91], [0.0, 0.0, 15.8], [1.26, 0.0, 16.69], [1.27, 1.26, 17.58], [5.03, 1.26, 18.4], [5.03, -0.0, 19.24], [1.17, 5.03, 20.3], [0.69, 1.26, 20.98], [4.79, 1.26, 6.83], [1.15, 1.26, 7.6], [0.15, 3.78, 7.85], [5.03, 2.52, 8.69], [1.26, 2.52, 9.58], [1.26, 3.77, 10.47], [5.03, 3.77, 11.36], [0.0, 2.52, 12.24], [1.26, 2.52, 13.13], [1.26, 3.77, 14.02], [0.0, 3.77, 14.91], [0.0, 2.52, 15.8], [1.26, 2.52, 16.69], [1.27, 3.77, 17.58], [5.03, 3.78, 18.4], [5.04, 2.52, 19.23], [1.17, 2.52, 20.29], [0.69, 3.77, 20.98], [4.79, 3.78, 6.83], [1.15, 3.77, 7.6], [2.66, 1.26, 7.85], [2.51, 0.0, 8.69], [3.77, 0.0, 9.58], [3.78, 1.26, 10.47], [2.52, 1.26, 11.36], [2.52, 0.0, 12.24], [3.77, 0.0, 13.13], [3.77, 1.26, 14.02], [2.52, 1.26, 14.91], [2.52, 0.0, 15.8], [3.77, 0.0, 16.69], [3.76, 1.26, 17.58], [2.52, 1.26, 18.55], [2.52, -0.0, 19.49], [3.87, 5.03, 20.3], [4.35, 1.25, 20.97], [2.27, 1.26, 6.83], [3.67, 1.26, 7.6], [2.66, 3.78, 7.85], [2.51, 2.52, 8.69], [3.77, 2.52, 9.58], [3.78, 3.77, 10.47], [2.52, 3.77, 11.36], [2.52, 2.52, 12.24], [3.77, 2.52, 13.13], [3.77, 3.77, 14.02], [2.52, 3.77, 14.91], [2.52, 2.52, 15.8], [3.77, 2.52, 16.69], [3.76, 3.77, 17.58], [2.52, 3.77, 18.55], [2.52, 2.52, 19.49], [3.87, 2.52, 20.3], [4.35, 3.78, 20.97], [2.27, 3.78, 6.83], [3.67, 3.77, 7.6], [2.79, 4.98, 41.07], [0.27, 2.47, 41.07], [0.28, 2.48, 37.68], [2.78, 4.98, 37.67], [2.79, 4.98, 34.26], [0.27, 2.47, 34.26], [0.27, 2.47, 30.85], [2.79, 4.98, 30.85], [2.76, 4.99, 27.43], [0.24, 2.48, 27.47], [0.21, 2.5, 24.12], [2.7, 5.01, 23.97]], "largest_force_eV_per_A": 0.104}, "notes_on_the_results": {"warnings": ["Alone, the slab of C has states deep in its gap, as a face that isn't fully reconstructed does. Its bare levels, the dipole and the work may therefore be far from a real surface's, and so may the line-up where the crystals hardly bond."]}, "run_times": ["structure search with the learned potential PET-MAD and D3 (84 atoms): 327 s on 16 vCPUs (AMD EPYC).", "r²SCAN+rVV10 potentials and edges of a bulk crystal in our DFT code, 2 runs (2 atoms): 4 to 7 s each on 16 vCPUs (AMD EPYC).", "HSE06 band edges of a bulk crystal in our DFT code, 2 runs (2 atoms): 4 to 5 s each on 16 vCPUs (AMD EPYC).", "r²SCAN+rVV10 relaxation of a slab in our DFT code, 3 runs (12 to 84 atoms): 23 to 394 s each on 16 vCPUs (AMD EPYC, Intel Xeon).", "r²SCAN+rVV10 single point of a slab in our DFT code, 3 runs (12 to 84 atoms): 5 to 31 s each on 16 vCPUs (AMD EPYC, Intel Xeon)."]}